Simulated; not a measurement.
{"series": "Crystals of Hf and P", "what_changes": "the composition, and with it the structure", "about": "These values are gathered from the members' own records, and the series may have further members that aren't given here. A pair of members is compared in the methods that have both. The methods disagree on it if two put it in opposite orders, each by more than any stated margin, and it's otherwise too close to tell if one is within that margin. Signs are counted likewise. A percentage is null where the mean size is within the margin. Agreement between methods doesn't show that they're right.", "quantities": [{"quantity": "the static energy of formation from the elements, in eV an atom", "methods_and_checks": ["Plane-wave PAW DFT, with no Hubbard U or spin–orbit coupling. rev-vdW-DF2 made the structures, and the other functionals are single points on those. Each energy had a search for lower electronic states, and is extrapolated to no smearing. optB88-vdW is close kin to rev-vdW-DF2, so their agreement shows little, and RPBE has no dispersion, which leaves layered and molecular crystals strained or unbound. P is counted from black phosphorus. This sort of solid hasn't been checked against measurements here."], "members": [{"member": "Hf3P in P4_2/n (86)", "rev-vdW-DF2": -0.808, "r²SCAN+rVV10": -0.884, "optB88-vdW": -0.778, "RPBE": -0.771}, {"member": "Hf2P in Pnnm (58)", "rev-vdW-DF2": -1.022, "r²SCAN+rVV10": -1.121, "optB88-vdW": -0.993, "RPBE": -0.983}, {"member": "Hf7P4 in C2/m (12)", "rev-vdW-DF2": -1.092, "r²SCAN+rVV10": -1.19, "optB88-vdW": -1.058, "RPBE": -1.044}, {"member": "Hf3P2 in Pnma (62)", "rev-vdW-DF2": -1.177, "r²SCAN+rVV10": -1.286, "optB88-vdW": -1.15, "RPBE": -1.131}, {"member": "HfP in P6_3/mmc (194)", "rev-vdW-DF2": -1.335, "r²SCAN+rVV10": -1.458, "optB88-vdW": -1.328, "RPBE": -1.283}, {"member": "HfP2 in Pnma (62)", "rev-vdW-DF2": -0.976, "r²SCAN+rVV10": -1.045, "optB88-vdW": -0.943, "RPBE": -0.911}], "agreement": {"margin": 0.01, "all methods": {"on_each_member's_sign": {"agree": 6, "disagree": 0}, "on_each_pair's_order": {"agree": 15, "disagree": 0}}, "r²SCAN+rVV10 against rev-vdW-DF2": {"on_each_member's_sign": {"agree": 6, "disagree": 0}, "on_each_pair's_order": {"agree": 15, "disagree": 0}, "mean_difference": -0.0957, "mean_absolute_difference_as_percent_of_the_mean_size": 9.0, "mean_absolute_difference_in_changes_between_members_as_percent_of_their_mean_size": 11.2}, "optB88-vdW against rev-vdW-DF2": {"on_each_member's_sign": {"agree": 6, "disagree": 0}, "on_each_pair's_order": {"agree": 15, "disagree": 0}, "mean_difference": 0.0267, "mean_absolute_difference_as_percent_of_the_mean_size": 2.5, "mean_absolute_difference_in_changes_between_members_as_percent_of_their_mean_size": 4.7}, "RPBE against rev-vdW-DF2": {"on_each_member's_sign": {"agree": 6, "disagree": 0}, "on_each_pair's_order": {"agree": 15, "disagree": 0}, "mean_difference": 0.0478, "mean_absolute_difference_as_percent_of_the_mean_size": 4.5, "mean_absolute_difference_in_changes_between_members_as_percent_of_their_mean_size": 5.5}}}]}